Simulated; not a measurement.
{"material": "I4₁/a BaMoO₄(001) on P6₃/mmc WSe₂(0001)", "family": "junctions of semiconductors and insulators", "design": {"substrate": "WSe2", "film": "BaMoO4", "fit": 1}, "method": "One abrupt interface between two stoichiometric slabs in vacuum, at 0 K, with the film strained to the substrate. Indices are on the axes of each space group's standard setting. Each crystal was relaxed beforehand in r²SCAN+rVV10 in VASP. The learned potential PET-MAD ranked its faces and endings, and with D3 chose the arrangement, and but for magnetic metals and some other magnets set the film's thinning and inner displacements and each slab's far face, which DFT holds as they are. r²SCAN+rVV10 in our DFT code (PAW, 480 eV, dipole correction) relaxed up to 6 Å on each side of the interface, and the same atoms of each slab alone, for up to three pairs of endings. The values are those of the pair with the highest work of separation less the cost of its two cuts, which is the potential's less what the bare slabs gain in DFT. Band edges are those of the unstrained bulk crystals in HSE06, plus any spin–orbit shift from r²SCAN in VASP, lined up by the atoms' potentials in each slab's middle, and followed to the interface along any field there.", "check_against_measurements": {"summary": "The valence offsets were compared with published measurements on 103 pairs, whatever face was measured, and the conduction offsets on 40, many of them derived from measured gaps. They were 0.91 and 0.93 eV off (root mean square). Half of the valence offsets were within 0.38 eV, but 19 missed by over 1 eV, and the worst by 3.9 eV. Sorted afterwards, those with a face that is said to be made neutral by a partly filled plane, or with a warning of a field, did no better than predicting no change, and those with a gap of over 6 eV were about 1.2 eV off. The work and the dipole are unchecked. About a fifth of the library was added after this comparison: most of its magnets, ordered alloys and semimetals, every crystal of over 24 atoms, and those with Pr, Nd or a noble gas.", "properties": {"valence offset": {"bar": "missed, with a mean error in a change of 0.92 eV, against a bar of 0.35 and 1.76 for predicting no change", "least_change_taken_as_resolved": "0.95 eV"}, "conduction offset": {"bar": "missed, with a mean error in a change of 0.70 eV, against a bar of 0.35 and 1.42 for predicting no change", "least_change_taken_as_resolved": "0.95 eV"}}}, "known_limit": "Our DFT code often warns that a k-mesh, which is shifted off Γ, lacks the crystal's symmetry. For 107 bulk crystals with that warning, the HSE06 gaps were within 0.1 eV of VASP's. Its effect on the slabs is untested.", "warnings": ["Nothing tests how far the two crystals would react in time, or whether this interface could be grown. Other faces, endings or oxygen contents can give very different values."], "substrate": {"formula": "WSe2", "space_group": "P6_3/mmc", "lattice_lengths_A": [3.299, 3.299, 13.083], "face": "(0001)", "cells_in_the_ending": 1, "outer_planes_before_relaxing": "Se, W at 1.7 Å", "on_the_relaxed_bare_face": "each element's outermost atom lies at a depth of 0.0 Å for Se and 1.7 Å for W", "hse06_gap_eV": 1.42, "r2scan_rvv10_gap_without_spin_orbit_coupling_eV": 1.12, "spin_orbit_coupling_included": true, "bare_ionisation_energy_eV": 5.12, "bare_electron_affinity_eV": 3.7}, "film": {"formula": "BaMoO4", "space_group": "I4_1/a", "lattice_lengths_A": [5.588, 5.588, 12.626], "face": "(001)", "cells_in_the_ending": 1, "outer_planes_before_relaxing": "O₂, BaMo at 1.0 Å, O₂ at 2.0 Å", "on_the_relaxed_bare_face": "each element's outermost atom lies at a depth of 0.0 Å for O, 1.0 Å for Ba and 1.0 Å for Mo", "note": "The lattice lengths are the unstrained crystal's, and the bare levels the strained film's.", "hse06_gap_eV": 5.52, "r2scan_rvv10_gap_without_spin_orbit_coupling_eV": 4.45, "spin_orbit_coupling_included": true, "bare_ionisation_energy_eV": 8.04, "bare_electron_affinity_eV": 2.51}, "fit": "3 cells of BaMoO₄(001) on 10 of WSe₂(0001), with [100] along [1-100], in 94.3 Å² and 228 atoms; the film is strained by +2.3% and −1.6% in the plane and −0.3% along its normal", "values": {"valence_offset_eV": -2.93, "conduction_offset_eV": 1.18, "work_of_separation_J_per_m2": 0.3, "shortest_distance_across_A": 3.11, "interface_dipole_eV": -0.01, "alignment": "straddling (type I), with the lower conduction edge in WSe₂ and the higher valence edge in WSe₂"}, "standard_errors": {}, "definitions": {"valence_offset_eV": "The film's valence edge less the substrate's.", "conduction_offset_eV": "The film's conduction edge less the substrate's.", "work_of_separation_J_per_m2": "The energy to part the interface into two relaxed slabs, with the film still strained.", "shortest_distance_across_A": "The shortest distance between an atom of the substrate and one of the film.", "interface_dipole_eV": "How far joining raises the film's levels against the substrate's, from where a common vacuum level puts them."}, "search": ["the learned potential PET-MAD, with D3's dispersion, relaxed 32 placings, and has a work of separation of 0.27 J/m² for this one", "WSe₂ ends, before relaxing and in one cell of its face, in Se, W at 1.7 Å", "BaMoO₄ ends, before relaxing and in one cell of its face, in O₂, BaMo at 1.0 Å, O₂ at 2.0 Å"], "other_endings": [], "bonding": "shortest distance across 3.11 Å (O–Se, the film's atom first); contacts within 1.17 times their covalent radii and 0.7 Å of both atoms' shortest: Ba–Se 2.1 per nm² at 3.76 Å", "structure": {"cell_A": [[0.0, 5.715, 0.0], [-16.497, 0.0, 0.0], [0.0, 0.0, 57.6]], "symbols": "Se W Se Se W Se Se W Se Se W Se Se W Se Se W Se Se W Se Se W Se Se W Se Se W Se Se W Se Se W Se Se W Se Se W Se Se W Se Se W Se Se W Se Se W Se Se W Se Se W Se Se W Se Se W Se Se W Se Se W Se Se W Se Se W Se Se W Se Se W Se Se W Se Se W Se Se W Se Se W Se Se W Se Se W Se Se W Se Se W Se Se W Se Se W Se Se W Se Se W Se O O Ba Mo O O O O Ba Mo O O O O Ba Mo O O O O Ba Mo O O O O Ba Mo O O O O Ba Mo O O O O Ba Mo O O O O Ba Mo O O O O Ba Mo O O O O Ba Mo O O O O Ba Mo O O O O Ba Mo O O O O Ba Mo O O O O Ba Mo O O O O Ba Mo O O O O Ba Mo O O O O Ba Mo O O O O Ba Mo O O", "substrate_atoms": 120, "positions_from_the_learned_potential_A": [[-11.54, 0.95, 7.04], [-13.19, 1.9, 8.7], [-11.54, 0.95, 10.36], [-13.2, 1.9, 13.68], [-11.55, 0.95, 15.35], [-13.2, 1.9, 17.01], [-11.55, 0.95, 20.22], [-13.2, 1.9, 21.89], [-11.55, 0.95, 23.56], [-13.21, 1.92, 26.88], [-11.55, 0.98, 28.53], [-13.21, 1.92, 30.18], [-13.19, 3.8, 7.04], [-14.84, 4.76, 8.7], [-13.19, 3.8, 10.36], [-14.85, 4.76, 13.68], [-13.2, 3.81, 15.35], [-14.85, 4.76, 17.01], [-13.2, 3.81, 20.22], [-14.85, 4.76, 21.89], [-13.2, 3.81, 23.56], [-14.86, 4.78, 26.88], [-13.2, 3.82, 28.54], [-14.85, 4.78, 30.2], [-8.24, 0.95, 7.04], [-9.89, 1.9, 8.7], [-8.24, 0.95, 10.36], [-9.9, 1.9, 13.68], [-8.25, 0.95, 15.35], [-9.9, 1.9, 17.01], [-8.25, 0.95, 20.22], [-9.9, 1.9, 21.89], [-8.25, 0.95, 23.56], [-9.91, 1.93, 26.87], [-8.26, 0.98, 28.53], [-9.91, 1.94, 30.2], [-9.89, 3.8, 7.04], [-11.54, 4.76, 8.7], [-9.89, 3.8, 10.36], [-11.55, 4.76, 13.68], [-9.9, 3.81, 15.35], [-11.55, 4.76, 17.01], [-9.9, 3.81, 20.22], [-11.55, 4.76, 21.89], [-9.9, 3.81, 23.56], [-11.56, 4.78, 26.88], [-9.9, 3.83, 28.53], [-11.55, 4.79, 30.2], [-4.94, 0.95, 7.04], [-6.59, 1.9, 8.7], [-4.95, 0.95, 10.36], [-6.6, 1.9, 13.68], [-4.95, 0.95, 15.35], [-6.6, 1.9, 17.01], [-4.95, 0.95, 20.22], [-6.6, 1.9, 21.89], [-4.95, 0.95, 23.56], [-6.61, 1.92, 26.87], [-4.96, 0.98, 28.53], [-6.61, 1.92, 30.19], [-6.59, 3.8, 7.04], [-8.24, 4.76, 8.7], [-6.59, 3.8, 10.36], [-8.25, 4.76, 13.68], [-6.6, 3.81, 15.35], [-8.25, 4.76, 17.01], [-6.6, 3.81, 20.22], [-8.25, 4.76, 21.89], [-6.6, 3.81, 23.56], [-8.26, 4.79, 26.87], [-6.62, 3.83, 28.53], [-8.26, 4.79, 30.19], [-1.64, 0.95, 7.04], [-3.3, 1.9, 8.7], [-1.65, 0.95, 10.36], [-3.3, 1.9, 13.68], [-1.65, 0.95, 15.35], [-3.3, 1.9, 17.01], [-1.65, 0.95, 20.22], [-3.3, 1.9, 21.89], [-1.65, 0.95, 23.56], [-3.3, 1.93, 26.88], [-1.66, 0.98, 28.54], [-3.31, 1.93, 30.18], [-3.29, 3.8, 7.04], [-4.95, 4.76, 8.7], [-3.3, 3.8, 10.36], [-4.95, 4.76, 13.68], [-3.3, 3.81, 15.35], [-4.95, 4.76, 17.01], [-3.3, 3.81, 20.22], [-4.95, 4.76, 21.89], [-3.3, 3.81, 23.56], [-4.96, 4.78, 26.88], [-3.3, 3.83, 28.54], [-4.96, 4.78, 30.19], [-14.84, 0.95, 7.04], [-16.49, 1.9, 8.7], [-14.84, 0.95, 10.36], [-0.0, 1.9, 13.68], [-14.85, 0.95, 15.35], [-0.0, 1.9, 17.01], [-14.85, 0.95, 20.22], [-0.0, 1.9, 21.89], [-14.85, 0.95, 23.56], [-0.01, 1.93, 26.88], [-14.86, 0.97, 28.54], [-0.0, 1.93, 30.21], [-16.49, 3.8, 7.04], [-1.65, 4.76, 8.7], [-16.49, 3.8, 10.36], [-1.65, 4.76, 13.68], [-0.0, 3.81, 15.35], [-1.65, 4.76, 17.01], [-0.0, 3.81, 20.22], [-1.65, 4.76, 21.89], [-0.0, 3.81, 23.56], [-1.66, 4.79, 26.88], [-0.01, 3.83, 28.54], [-1.66, 4.79, 30.2], [-7.52, 0.18, 50.56], [-9.06, 3.43, 50.56], [-11.03, 1.8, 49.61], [-8.28, 4.66, 49.57], [-6.98, 3.87, 48.63], [-9.58, 5.44, 48.62], [-9.57, 2.5, 47.44], [-7.0, 1.09, 47.44], [-11.04, 4.65, 46.48], [-8.29, 1.8, 46.44], [-8.99, 0.49, 45.46], [-7.58, 3.1, 45.47], [-10.32, 3.1, 44.35], [-6.24, 0.49, 44.35], [-8.29, 4.65, 43.33], [-11.03, 1.79, 43.38], [-9.76, 1.12, 42.35], [-6.81, 2.47, 42.36], [-6.81, 5.32, 41.17], [-9.77, 3.97, 41.17], [-8.28, 1.8, 40.19], [-11.04, 4.65, 40.15], [-6.24, 3.35, 39.17], [-10.33, 0.25, 39.17], [-7.57, 0.25, 38.06], [-8.99, 3.34, 38.06], [-11.04, 1.79, 37.07], [-8.28, 4.65, 37.09], [-7.0, 3.95, 36.08], [-9.55, 5.37, 36.08], [-9.59, 2.57, 34.95], [-6.95, 1.04, 34.87], [-11.02, 4.66, 33.92], [-8.29, 1.82, 33.98], [-9.04, 0.58, 32.99], [-7.61, 3.1, 32.99], [-2.03, 0.18, 50.56], [-3.56, 3.43, 50.56], [-5.53, 1.8, 49.61], [-2.79, 4.66, 49.57], [-1.48, 3.87, 48.63], [-4.08, 5.44, 48.62], [-4.07, 2.5, 47.44], [-1.5, 1.09, 47.44], [-5.54, 4.65, 46.48], [-2.79, 1.8, 46.44], [-3.5, 0.49, 45.46], [-2.08, 3.1, 45.47], [-4.83, 3.1, 44.35], [-0.74, 0.49, 44.35], [-2.79, 4.65, 43.33], [-5.54, 1.79, 43.38], [-4.26, 1.12, 42.35], [-1.31, 2.47, 42.36], [-1.31, 5.32, 41.17], [-4.27, 3.97, 41.17], [-2.79, 1.8, 40.19], [-5.54, 4.65, 40.15], [-0.75, 3.35, 39.17], [-4.83, 0.25, 39.17], [-2.08, 0.25, 38.06], [-3.49, 3.34, 38.06], [-5.53, 1.79, 37.06], [-2.78, 4.65, 37.08], [-1.51, 3.94, 36.07], [-4.06, 5.35, 36.08], [-4.07, 2.56, 34.88], [-1.47, 0.99, 34.93], [-5.54, 4.64, 33.91], [-2.76, 1.75, 33.97], [-3.49, 0.49, 32.99], [-1.98, 2.96, 32.96], [-13.02, 0.18, 50.56], [-14.55, 3.43, 50.56], [-0.03, 1.8, 49.61], [-13.78, 4.66, 49.57], [-12.48, 3.87, 48.63], [-15.08, 5.44, 48.62], [-15.07, 2.5, 47.44], [-12.5, 1.09, 47.44], [-0.04, 4.65, 46.48], [-13.78, 1.8, 46.44], [-14.49, 0.49, 45.46], [-13.07, 3.1, 45.47], [-15.82, 3.1, 44.35], [-11.74, 0.49, 44.35], [-13.78, 4.65, 43.33], [-0.04, 1.79, 43.38], [-15.26, 1.12, 42.35], [-12.31, 2.47, 42.36], [-12.31, 5.32, 41.17], [-15.26, 3.97, 41.17], [-13.78, 1.8, 40.19], [-0.04, 4.65, 40.15], [-11.74, 3.35, 39.17], [-15.82, 0.25, 39.17], [-13.07, 0.25, 38.06], [-14.49, 3.34, 38.06], [-0.04, 1.79, 37.07], [-13.78, 4.65, 37.08], [-12.5, 3.95, 36.08], [-15.05, 5.37, 36.07], [-15.08, 2.61, 34.97], [-12.47, 1.04, 34.87], [-0.02, 4.65, 33.89], [-13.79, 1.85, 33.99], [-14.57, 0.66, 32.97], [-13.08, 3.14, 33.03]], "relaxed_positions_A": [[-11.54, 0.95, 7.04], [-13.19, 1.9, 8.7], [-11.54, 0.95, 10.36], [-13.2, 1.9, 13.68], [-11.55, 0.95, 15.35], [-13.2, 1.9, 17.01], [-11.55, 0.95, 20.22], [-13.2, 1.9, 21.89], [-11.55, 0.95, 23.56], [-13.21, 1.91, 26.84], [-11.55, 0.96, 28.5], [-13.2, 1.9, 30.17], [-13.19, 3.8, 7.04], [-14.84, 4.76, 8.7], [-13.19, 3.8, 10.36], [-14.85, 4.76, 13.68], [-13.2, 3.81, 15.35], [-14.85, 4.76, 17.01], [-13.2, 3.81, 20.22], [-14.85, 4.76, 21.89], [-13.2, 3.81, 23.56], [-14.85, 4.76, 26.84], [-13.21, 3.81, 28.51], [-14.85, 4.76, 30.18], [-8.24, 0.95, 7.04], [-9.89, 1.9, 8.7], [-8.24, 0.95, 10.36], [-9.9, 1.9, 13.68], [-8.25, 0.95, 15.35], [-9.9, 1.9, 17.01], [-8.25, 0.95, 20.22], [-9.9, 1.9, 21.89], [-8.25, 0.95, 23.56], [-9.9, 1.91, 26.84], [-8.25, 0.96, 28.51], [-9.9, 1.92, 30.17], [-9.89, 3.8, 7.04], [-11.54, 4.76, 8.7], [-9.89, 3.8, 10.36], [-11.55, 4.76, 13.68], [-9.9, 3.81, 15.35], [-11.55, 4.76, 17.01], [-9.9, 3.81, 20.22], [-11.55, 4.76, 21.89], [-9.9, 3.81, 23.56], [-11.55, 4.77, 26.84], [-9.9, 3.82, 28.5], [-11.55, 4.77, 30.17], [-4.94, 0.95, 7.04], [-6.59, 1.9, 8.7], [-4.95, 0.95, 10.36], [-6.6, 1.9, 13.68], [-4.95, 0.95, 15.35], [-6.6, 1.9, 17.01], [-4.95, 0.95, 20.22], [-6.6, 1.9, 21.89], [-4.95, 0.95, 23.56], [-6.6, 1.91, 26.84], [-4.95, 0.96, 28.5], [-6.6, 1.9, 30.17], [-6.59, 3.8, 7.04], [-8.24, 4.76, 8.7], [-6.59, 3.8, 10.36], [-8.25, 4.76, 13.68], [-6.6, 3.81, 15.35], [-8.25, 4.76, 17.01], [-6.6, 3.81, 20.22], [-8.25, 4.76, 21.89], [-6.6, 3.81, 23.56], [-8.25, 4.77, 26.84], [-6.61, 3.81, 28.51], [-8.25, 4.77, 30.17], [-1.64, 0.95, 7.04], [-3.3, 1.9, 8.7], [-1.65, 0.95, 10.36], [-3.3, 1.9, 13.68], [-1.65, 0.95, 15.35], [-3.3, 1.9, 17.01], [-1.65, 0.95, 20.22], [-3.3, 1.9, 21.89], [-1.65, 0.95, 23.56], [-3.3, 1.91, 26.84], [-1.65, 0.96, 28.51], [-3.31, 1.92, 30.17], [-3.29, 3.8, 7.04], [-4.95, 4.76, 8.7], [-3.3, 3.8, 10.36], [-4.95, 4.76, 13.68], [-3.3, 3.81, 15.35], [-4.95, 4.76, 17.01], [-3.3, 3.81, 20.22], [-4.95, 4.76, 21.89], [-3.3, 3.81, 23.56], [-4.95, 4.76, 26.84], [-3.3, 3.81, 28.51], [-4.96, 4.77, 30.17], [-14.84, 0.95, 7.04], [-16.49, 1.9, 8.7], [-14.84, 0.95, 10.36], [0.0, 1.9, 13.68], [-14.85, 0.95, 15.35], [0.0, 1.9, 17.01], [-14.85, 0.95, 20.22], [0.0, 1.9, 21.89], [-14.85, 0.95, 23.56], [-0.0, 1.91, 26.84], [-14.85, 0.95, 28.51], [-0.0, 1.91, 30.18], [-16.49, 3.8, 7.04], [-1.65, 4.76, 8.7], [-16.49, 3.8, 10.36], [-1.65, 4.76, 13.68], [0.0, 3.81, 15.35], [-1.65, 4.76, 17.01], [0.0, 3.81, 20.22], [-1.65, 4.76, 21.89], [0.0, 3.81, 23.56], [-1.65, 4.77, 26.84], [-0.01, 3.81, 28.51], [-1.65, 4.78, 30.18], [-7.53, 0.19, 50.53], [-9.06, 3.44, 50.54], [-11.03, 1.81, 49.58], [-8.29, 4.67, 49.55], [-6.98, 3.87, 48.61], [-9.58, 5.45, 48.6], [-9.57, 2.51, 47.41], [-7.0, 1.1, 47.41], [-11.04, 4.66, 46.46], [-8.29, 1.8, 46.42], [-9.0, 0.5, 45.44], [-7.58, 3.11, 45.45], [-10.33, 3.11, 44.33], [-6.24, 0.49, 44.33], [-8.29, 4.66, 43.31], [-11.04, 1.8, 43.35], [-9.76, 1.13, 42.33], [-6.81, 2.48, 42.33], [-6.81, 5.33, 41.14], [-9.77, 3.98, 41.15], [-8.29, 1.8, 40.17], [-11.04, 4.66, 40.12], [-6.25, 3.36, 39.14], [-10.33, 0.26, 39.15], [-7.58, 0.25, 38.03], [-8.99, 3.35, 38.03], [-11.04, 1.8, 37.04], [-8.28, 4.66, 37.06], [-7.0, 3.95, 36.05], [-9.55, 5.38, 36.05], [-9.58, 2.6, 34.95], [-6.96, 1.04, 34.88], [-11.02, 4.67, 33.89], [-8.29, 1.83, 33.98], [-9.05, 0.6, 32.98], [-7.59, 3.09, 32.99], [-2.03, 0.19, 50.53], [-3.56, 3.44, 50.54], [-5.53, 1.81, 49.58], [-2.79, 4.67, 49.55], [-1.48, 3.87, 48.61], [-4.08, 5.45, 48.6], [-4.07, 2.51, 47.41], [-1.5, 1.1, 47.41], [-5.54, 4.66, 46.46], [-2.79, 1.8, 46.42], [-3.5, 0.5, 45.44], [-2.08, 3.11, 45.45], [-4.83, 3.11, 44.33], [-0.74, 0.49, 44.33], [-2.79, 4.66, 43.31], [-5.54, 1.8, 43.35], [-4.27, 1.13, 42.33], [-1.31, 2.48, 42.33], [-1.31, 5.33, 41.14], [-4.27, 3.98, 41.15], [-2.79, 1.8, 40.17], [-5.54, 4.66, 40.12], [-0.75, 3.36, 39.14], [-4.83, 0.26, 39.15], [-2.08, 0.25, 38.03], [-3.49, 3.35, 38.03], [-5.53, 1.8, 37.03], [-2.78, 4.66, 37.06], [-1.51, 3.94, 36.05], [-4.06, 5.37, 36.05], [-4.07, 2.59, 34.9], [-1.47, 0.99, 34.93], [-5.53, 4.66, 33.88], [-2.77, 1.78, 33.98], [-3.51, 0.54, 32.99], [-2.0, 2.98, 32.97], [-13.02, 0.19, 50.53], [-14.56, 3.44, 50.54], [-0.04, 1.81, 49.58], [-13.78, 4.67, 49.55], [-12.48, 3.87, 48.61], [-15.08, 5.45, 48.6], [-15.07, 2.51, 47.41], [-12.5, 1.1, 47.41], [-0.04, 4.66, 46.46], [-13.79, 1.8, 46.42], [-14.49, 0.5, 45.44], [-13.08, 3.11, 45.45], [-15.82, 3.11, 44.33], [-11.74, 0.49, 44.33], [-13.79, 4.66, 43.31], [-0.04, 1.8, 43.35], [-15.26, 1.13, 42.33], [-12.31, 2.48, 42.33], [-12.31, 5.33, 41.14], [-15.27, 3.98, 41.15], [-13.78, 1.8, 40.17], [-0.04, 4.66, 40.12], [-11.74, 3.36, 39.14], [-15.82, 0.26, 39.15], [-13.07, 0.25, 38.03], [-14.49, 3.35, 38.03], [-0.04, 1.8, 37.04], [-13.78, 4.66, 37.06], [-12.5, 3.95, 36.06], [-15.05, 5.39, 36.05], [-15.08, 2.63, 34.97], [-12.47, 1.04, 34.89], [-0.02, 4.66, 33.87], [-13.79, 1.86, 34.0], [-14.57, 0.67, 32.97], [-13.07, 3.13, 33.02]], "largest_force_eV_per_A": 0.038}, "run_times": ["structure search with the learned potential PET-MAD and D3 (228 atoms): 242 s on 16 vCPUs (AMD EPYC).", "r²SCAN+rVV10 potentials and edges of a bulk crystal in our DFT code, 2 runs (6 to 12 atoms): 6 s each on 16 vCPUs (AMD EPYC).", "HSE06 band edges of a bulk crystal in our DFT code, 2 runs (6 to 12 atoms): 9 to 15 s each on 16 vCPUs (AMD EPYC).", "r²SCAN+rVV10 relaxation of a slab in our DFT code, 3 runs (108 to 228 atoms): 66 to 1,336 s each on 16 vCPUs (AMD EPYC).", "r²SCAN+rVV10 single point of a slab in our DFT code, 3 runs (108 to 228 atoms): 38 to 626 s each on 16 vCPUs (AMD EPYC)."]}